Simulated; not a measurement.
{"formula": "Hf4NSe5", "space_group": "C2/m", "property": "orbital make-up of the electronic states", "method": {"name": "r²SCAN, with Löwdin's projections of the states", "program": "our DFT code", "known_error": "In our tests on 61 crystals, our DFT code and VASP agreed within 0.05 eV on a centre and 1 point on a share nine times in ten, but another choice of orbitals often changes a share by 10 to 60% of itself, and typically moves a centre by 0.1 eV, or by 0.3 for an early metal's d and 0.7 for a metal's p."}, "notes": ["Our DFT code projects the states on free atoms' orbitals, made orthogonal by Löwdin's method, and our own script averages over energy, so counts and shares are approximate.", "A shell's centre is the mean energy of the middle 80% of its filled states, over all its element's atoms, and its marks are the means around their 10% and 90% points. Its count includes its share of the bonds, so a formally empty shell has one too.", "What a shell has below the lowest energy that is counted, as in the 2s bands of N, O and F, is left out, so its count can be short.", "Energies are from the Fermi level, and states are counted down to −12 eV. A shell may have gaps between its marks, so its centre is a mean and needn't be a level. Weight in a distant band can pull a mark far out, and the centre too.", "Densities of states are of both spins, and are converged to about 5%, except beside narrow peaks and in dips. Those at the Fermi level are averaged over about 0.1 eV, so beside a steep edge they take in its tail.", "The rest of the states lies in shells that aren't named, such as most elements' outer s, or in no orbital, as between the atoms. Most metals' empty p shells aren't projected on, so their neighbours' counts and shares take in part of that weight.", "These states are calculated without spin–orbit coupling, which would split Hf 5d and Se 4p."], "structure": {"cell": {"a": 16.106, "b": 3.576, "c": 7.326, "beta": 102.66}, "sites": [["Hf", "4i", 0.1426, 0, 0.0708], ["Hf", "4i", 0.5007, 0, 0.7843], ["N", "2a", 0, 0, 0], ["Se", "2c", 0, 0, 0.5], ["Se", "4i", 0.3301, 0, 0.178], ["Se", "4i", 0.3353, 0, 0.6625]], "relaxed_in": "r²SCAN", "starting_structure": "a guess, made by putting other elements into a known structure and scaling its cell"}, "values": {"filled_shells": {"Hf 5d": {"electrons_per_atom": 2.5, "centre_eV": -3.27, "lower_mark_eV": -5.9, "upper_mark_eV": -0.5}, "N 2p": {"electrons_per_atom": 4.1, "centre_eV": -5.56, "lower_mark_eV": -6.6, "upper_mark_eV": -4.0}, "Se 4p": {"electrons_per_atom": 4.4, "centre_eV": -3.4, "lower_mark_eV": -5.3, "upper_mark_eV": -1.4}}, "states_at_the_fermi_level_per_eV_per_atom": 0.27, "mean_states_per_eV_per_atom_in_ranges_from_the_fermi_level": {"−1.5 to 0 eV": 0.33, "−0.3 to 0 eV": 0.3, "0 to 0.3 eV": 0.23, "0 to 1.5 eV": 0.23}, "shares_at_the_fermi_level_percent": {"Hf 5d": 72, "Se 4p": 23, "N 2p": 1, "the rest": 4}, "states_at_the_fermi_level_per_eV_per_atom_of_its_element": {"Hf 5d": 0.48, "N 2p": 0.033, "Se 4p": 0.12}}, "ground_state": {"method": "r²SCAN", "program": "our DFT code", "energy_above_hull_meV_per_atom": 106, "magnetic_order": "none"}, "notes_on_the_results": {"notes": ["Within 1.5 eV of the Fermi level the density of states, per eV and atom and averaged over about 0.1 eV, is highest (0.39) at −1.25 eV. Within 1.5 eV of the Fermi level it is lowest (0.19) at +0.25 eV."]}, "run_times": {"this_property": ["Our DFT code, r²SCAN single point with density of states (10 atoms, 500 k-points, 3,249-point k-mesh for the density of states): 2.1 min on 16 vCPUs (Intel Xeon)."]}}